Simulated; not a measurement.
{"formula": "Ba2La3S6", "space_group": "C2/m", "property": "plasma frequency and Fermi velocity", "method": {"name": "r²SCAN+rVV10", "program": "The DFT code and BoltzTraP2 26.3.1", "known_error": "In our tests on 28 metals, its plasma frequencies missed the measured ones by 13% in the median and were mostly too high, most of all in the magnets Fe and FeSn, at 1.7 and 2.6 times the measured."}, "notes": ["BoltzTraP2 interpolated the bands from 193 irreducible k-points. The sums over the Fermi surface are at 300 K, without spin–orbit coupling. The plasma frequency is Drude's, unscreened. All electrons are taken to have one mean free path λ, which isn't calculated. Correlations that make electrons heavier are left out."], "values": {"plasma_frequency_eV": 2.19, "rms_fermi_velocity_1e5_m_per_s": 4.3, "resistivity_times_mean_free_path_1e-16_ohm_m2": 45.0, "lowest_plasma_frequency_eV": 2.0, "highest_plasma_frequency_eV": 2.46, "resistivity_times_mean_free_path_along_best_axis_1e-16_ohm_m2": 37.0, "resistivity_times_mean_free_path_along_worst_axis_1e-16_ohm_m2": 52.3}, "structure": {"cell": {"a": 7.354, "b": 12.701, "c": 7.646, "beta": 108.44}, "sites": [["Ba", "4g", 0, 0.1679, 0], ["La", "2c", 0, 0, 0.5], ["La", "4h", 0, 0.337, 0.5], ["S", "4i", 0.253, 0, 0.2767], ["S", "8j", 0.2355, 0.1699, 0.7177]], "relaxed_in": "r²SCAN+rVV10", "starting_structure": "a guess, made by putting other elements into a known structure and scaling its cell"}, "ground_state": {"method": "r²SCAN+rVV10", "program": "dft", "energy_above_hull_meV_per_atom": 73, "magnetic_order": "none"}, "notes_on_the_results": {"notes": ["The plasma frequency is 2.46 eV at 8° from [101], 2.10 along b and 2.00 at 6° from [10−1], with a root mean square of 2.19. On their own k-mesh, these sums have 0.31 states per eV and atom at the Fermi level.", "The resistivity times λ is 37.0 × 10⁻¹⁶ Ω m² at 9° from [101], 48.9 along b and 52.3 at 7° from [10−1], with a harmonic mean of 45.0."]}, "run_times": {"this_property": ["r²SCAN+rVV10 single point with band energies, 3 runs (11 atoms, 135 k-points): from 8 s (bands at 193 k-points) to 28 s (bands at 320 k-points) on 16 vCPUs, summing to 50 s.", "BoltzTraP2, band interpolation and Boltzmann transport, 2 runs (11 atoms, 3 bands): 2 s (75 irreducible k-points) and 2 s (193 irreducible k-points) on 4 vCPUs (Intel Xeon).", "Together these used 14 vCPU-minutes."]}}